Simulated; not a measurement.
{"property": "energy of slip along a plane", "host": "GaAs", "host_structure": "wurtzite", "slip": "slip by 1/3[-1 -1 2 3] on (1 1 -2 2)", "series": ["The slip by 1/3[-1 -1 2 3] on (1 1 -2 2) in wurtzite crystals", "Slip in wurtzite GaAs"], "definition": "It's the generalised stacking-fault energy: the excess over the perfect crystal, for each unit of area, as the crystal above a plane slips on that below. Its highest value is the unstable fault energy, and isn't a dislocation's Peierls barrier. On the straight path the atoms and the cell relax only along the normal. On the free path they also relax sideways, at right angles to the vector. No atom relaxes along the vector, and the plane keeps its smallest cell, so a lower route may exist. Where the plane has unlike gaps between its layers of atoms, the curve is for one of them, which the structure shows.", "method": "r²SCAN, with plane waves and PAW, in a leaning periodic cell of 52 atoms with no vacuum, and one slip plane in its 22 Å. The learned potential PET-MAD mapped 187 shifts, up to 2.7 Å to either side of the straight path. Its lowest route gave the free path's starts. The plane waves faded out smoothly about a cutoff of 390 eV, with Gaussian smearing of 0.05 eV, and energies are taken to zero width. It was relaxed on 4×4×1 k-points, and its energy is on 7×6×1 (generalised). The DFT code's search for lower electronic states ran on each final structure, and included magnetic ones. HSE06, PBEsol and LDA repeated the highest points as single points on r²SCAN's structures, at 300, 300 and 300 eV. The structures were scaled by 0.998 for PBEsol and 0.989 for LDA, which brings the pure host to that functional's own volume. HSE06 took the coarser mesh, and its energies add r²SCAN's change from that to the finer one. There is no spin–orbit coupling, and no vibration or temperature. Neighbours are listed out to 2.99 Å, or to 1.22 times the nearest one's distance if that is more.", "known_errors": "The energy of slip hasn't been checked against measurements. Cells half as long again moved six curves' tops by 0.3% on average. A search on a wider grid, with about four times the points, found no lower unbroken path for any of 20 curves drawn at random.", "geometry_r2SCAN": {"vector_in_the_printed_cells_ang": [0.0, 7.705, 0.0], "its_length_ang": 7.705, "gap_between_the_atomic_planes_ang": 1.277}, "straight_path": {"highest_energy_mJ_per_m2": {"r2SCAN": 1833, "HSE06": 1850, "PBEsol": 1711, "LDA": 1808}, "agreement": "The methods agree on the sign. They span 139, or 8% of their mean size.", "its_share_of_the_vector": 0.75, "steepest_slope_r2SCAN_GPa": 17.08, "curve_r2SCAN": {"share_of_the_vector": [0.062, 0.125, 0.188, 0.25, 0.312, 0.375, 0.438, 0.5, 0.562, 0.625, 0.688, 0.75, 0.812, 0.875, 0.938], "energy_mJ_per_m2": [401, 918, 1268, 1444, 1363, 1049, 685, 822, 1191, 1470, 1708, 1833, 1730, 1279, 502], "restoring_stress_GPa": [12.14, 8.86, 5.75, 1.15, -4.39, -8.19, -4.23, 7.91, 6.54, 5.35, 4.23, 0.54, -5.22, -13.56, -16.87], "expansion_along_the_normal_ang": [0.13, 0.31, 0.44, 0.51, 0.44, 0.29, 0.18, 0.25, 0.43, 0.57, 0.67, 0.74, 0.66, 0.39, 0.13], "gap_on_the_mesh_eV": [1.33, 0.59, 0.11, 0.0, 0.0, 0.11, 0.98, 1.01, 0.64, 0.48, 0.18, 0.01, 0.03, 0.22, 1.08], "largest_moment_muB": [0.0, 0.0, 0.0, 0.0, 0.06, 0.0, 0.0, 0.0, 0.0, 0.0, 0.0, 0.0, 0.0, 0.0, 0.0], "shortest_distance_across_the_plane_ang": ["Ga–As 2.28", "Ga–As 2.26", "Ga–As 2.26", "Ga–As 2.29", "Ga–As 2.30", "Ga–As 2.31", "Ga–As 2.43", "Ga–As 2.35", "Ga–As 2.29", "Ga–As 2.27", "Ga–As 2.27", "Ga–As 2.29", "Ga–As 2.28", "Ga–As 2.25", "Ga–As 2.25"]}, "at_the_highest_point_r2SCAN": {"on_the_coarser_mesh_mJ_per_m2": 1832, "nearest_inequivalent_atoms": [{"element": "As", "height_ang": -1.24, "neighbours_ang": "1 Ga at 2.415, 1 Ga at 2.494, 1 Ga at 2.506", "bader_charge_e": -0.75}, {"element": "As", "height_ang": -1.24, "neighbours_ang": "1 Ga at 2.415, 1 Ga at 2.494, 1 Ga at 2.505", "bader_charge_e": -0.75}, {"element": "Ga", "height_ang": -1.14, "neighbours_ang": "1 As at 2.293, 1 As at 2.358, 1 As at 2.415", "bader_charge_e": 0.69}, {"element": "As", "height_ang": 1.14, "neighbours_ang": "1 Ga at 2.293, 1 Ga at 2.388, 1 Ga at 2.427", "bader_charge_e": -0.73}, {"element": "Ga", "height_ang": 1.4, "neighbours_ang": "1 As at 2.427, 1 As at 2.458, 1 As at 2.469", "bader_charge_e": 0.74}, {"element": "Ga", "height_ang": 1.4, "neighbours_ang": "1 As at 2.427, 1 As at 2.458, 1 As at 2.470", "bader_charge_e": 0.74}], "cell_ang": [[6.919, 0.0, 0.0], [0.0, 7.705, 0.0], [-3.459, 0.024, 22.946]], "atoms_ang": ["As 4.612 2.115 0.730", "As 5.765 5.968 0.730", "Ga 1.153 6.679 1.180", "Ga 2.306 2.826 1.180", "As 1.153 1.080 2.460", "As 2.306 4.932 2.460", "Ga 4.612 5.643 2.862", "Ga 5.765 1.791 2.862", "As 4.612 0.045 4.134", "As 5.765 3.897 4.135", "Ga 1.153 4.608 4.611", "Ga 2.306 0.755 4.611", "As 1.153 6.714 5.900", "As 2.306 2.862 5.899", "Ga 4.612 3.573 6.248", "Ga 5.765 7.425 6.248", "As 4.612 5.679 7.517", "As 5.765 1.826 7.518", "Ga 1.153 2.537 8.092", "Ga 2.306 6.390 8.092", "As 1.153 4.644 9.449", "As 2.306 0.791 9.448", "Ga 4.612 1.502 9.549", "Ga -1.153 5.354 9.548", "As 4.612 1.682 11.834", "As -1.153 5.535 11.834", "Ga 1.153 6.245 12.093", "Ga 2.306 2.393 12.092", "As 1.153 0.647 13.382", "As 2.306 4.499 13.382", "Ga 4.612 5.210 13.900", "Ga -1.153 1.357 13.900", "As 4.612 7.316 15.168", "As -1.153 3.464 15.168", "Ga 1.153 4.175 15.546", "Ga 2.306 0.322 15.545", "As 1.153 6.281 16.834", "As 2.306 2.428 16.834", "Ga -2.306 3.139 17.300", "Ga -1.153 6.992 17.300", "As -2.306 5.246 18.573", "As -1.153 1.393 18.573", "Ga 1.153 2.104 18.980", "Ga 2.306 5.956 18.980", "As 1.153 4.210 20.260", "As 2.306 0.358 20.260", "Ga -2.306 1.068 20.708", "Ga -1.153 4.921 20.708", "As -2.306 3.175 21.985", "As -1.153 7.027 21.984", "Ga 1.153 0.033 22.399", "Ga 2.306 3.886 22.399"]}}, "free_path": {"highest_energy_mJ_per_m2": {"r2SCAN": 1693, "HSE06": 1699, "PBEsol": 1598, "LDA": 1698}, "agreement": "The methods agree on the sign. They span 101, or 6% of their mean size.", "its_share_of_the_vector": 0.75, "curve_r2SCAN": {"share_of_the_vector": [0.062, 0.125, 0.188, 0.25, 0.312, 0.375, 0.438, 0.5, 0.562, 0.625, 0.688, 0.75, 0.812, 0.875, 0.938], "energy_mJ_per_m2": [357, 856, 1208, 1404, 1347, 1035, 627, 703, 1140, 1391, 1594, 1693, 1604, 1219, 485], "restoring_stress_GPa": [11.25, 8.78, 5.99, 1.61, -4.02, -8.4, -6.27, 9.43, 6.53, 4.6, 3.57, 0.24, -4.22, -12.27, -16.54], "expansion_along_the_normal_ang": [0.1, 0.26, 0.39, 0.49, 0.44, 0.3, 0.2, 0.25, 0.42, 0.54, 0.63, 0.73, 0.66, 0.38, 0.13], "move_to_the_side_ang": [0.0, 0.0, 0.0, 0.0, 0.0, 0.0, -0.01, 0.0, 0.0, 0.0, 0.0, 0.0, 0.01, 0.0, 0.0], "gap_on_the_mesh_eV": [1.38, 0.73, 0.17, 0.04, 0.0, 0.11, 0.98, 1.1, 0.54, 0.39, 0.23, 0.09, 0.07, 0.19, 1.08], "shortest_distance_across_the_plane_ang": ["Ga–As 2.32", "Ga–As 2.29", "Ga–As 2.29", "Ga–As 2.31", "Ga–As 2.31", "Ga–As 2.30", "Ga–As 2.36", "Ga–As 2.33", "Ga–As 2.30", "Ga–As 2.29", "Ga–As 2.30", "Ga–As 2.32", "Ga–As 2.31", "Ga–As 2.26", "Ga–As 2.26"]}, "at_the_highest_point_r2SCAN": {"on_the_coarser_mesh_mJ_per_m2": 1695, "nearest_inequivalent_atoms": [{"element": "Ga", "height_ang": -2.52, "neighbours_ang": "1 As at 2.409, 1 As at 2.472, 1 As at 2.483, 1 As at 2.540", "bader_charge_e": 0.73}, {"element": "Ga", "height_ang": -1.14, "neighbours_ang": "1 As at 2.319, 1 As at 2.385, 1 As at 2.408", "bader_charge_e": 0.7}, {"element": "As", "height_ang": -1.12, "neighbours_ang": "1 Ga at 2.384, 1 Ga at 2.409, 1 Ga at 2.540", "bader_charge_e": -0.72}, {"element": "As", "height_ang": 1.14, "neighbours_ang": "1 Ga at 2.319, 1 Ga at 2.362, 1 Ga at 2.419", "bader_charge_e": -0.76}, {"element": "Ga", "height_ang": 1.63, "neighbours_ang": "1 As at 2.362, 1 As at 2.428, 1 As at 2.469", "bader_charge_e": 0.75}, {"element": "Ga", "height_ang": 1.64, "neighbours_ang": "1 As at 2.361, 1 As at 2.424, 1 As at 2.467", "bader_charge_e": 0.75}], "cell_ang": [[6.919, 0.0, 0.0], [0.0, 7.705, 0.0], [-3.462, 0.024, 22.929]], "atoms_ang": ["As 4.615 2.115 0.749", "As 5.763 5.968 0.749", "Ga 1.150 6.679 1.186", "Ga 2.309 2.826 1.185", "As 1.160 1.080 2.464", "As 2.299 4.932 2.464", "Ga 4.605 5.643 2.885", "Ga 5.773 1.791 2.885", "As 4.615 0.045 4.160", "As 5.763 3.897 4.160", "Ga 1.149 4.608 4.609", "Ga 2.310 0.755 4.609", "As 1.184 6.714 5.894", "As 2.275 2.862 5.894", "Ga 4.584 3.573 6.280", "Ga 5.794 7.425 6.280", "As 4.599 5.679 7.563", "As 5.779 1.826 7.563", "Ga 1.181 2.537 8.087", "Ga 2.277 6.390 8.087", "As 1.392 4.644 9.491", "As 2.067 0.791 9.491", "Ga 4.343 1.502 9.468", "Ga -0.884 5.354 9.468", "As 4.725 1.682 11.748", "As -1.274 5.535 11.746", "Ga 0.921 6.245 12.249", "Ga 2.526 2.393 12.238", "As 1.231 0.647 13.408", "As 2.222 4.499 13.407", "Ga 4.514 5.210 13.860", "Ga -1.061 1.357 13.860", "As 4.648 7.316 15.130", "As -1.195 3.464 15.130", "Ga 1.104 4.175 15.578", "Ga 2.350 0.322 15.579", "As 1.165 6.281 16.845", "As 2.288 2.428 16.845", "Ga -2.323 3.139 17.280", "Ga -1.142 6.992 17.280", "As -2.300 5.246 18.556", "As -1.165 1.393 18.557", "Ga 1.139 2.104 18.988", "Ga 2.314 5.956 18.988", "As 1.155 4.210 20.263", "As 2.298 0.358 20.263", "Ga -2.314 1.068 20.697", "Ga -1.151 4.921 20.697", "As -2.305 3.175 21.974", "As -1.160 7.027 21.973", "Ga 1.146 0.033 22.403", "Ga 2.308 3.886 22.403"]}}, "perfect_crystal_r2SCAN": {"space_group": "P6_3mc (186)", "unstrained_cell_to_which_the_indices_refer": {"a_ang": 3.994, "b_ang": 3.994, "c_ang": 6.589, "alpha": 90.0, "beta": 90.0, "gamma": 120.0}, "bulk_modulus_at_fixed_shape_and_sites_GPa": 72, "unstrained_gap_eV": 0.96, "atoms": [{"element": "As", "neighbours_ang": "3 Ga at 2.451, 1 Ga at 2.463", "bader_charge_e": -0.78}, {"element": "Ga", "neighbours_ang": "3 As at 2.451, 1 As at 2.463", "bader_charge_e": 0.78}]}, "run_times": ["r²SCAN relaxation of the perfect crystal, in the DFT code (4 atoms): 16 s on 8 vCPUs (AMD EPYC).", "a search of paths of slip on the learned potential PET-MAD (32 atoms): 71 s on 16 vCPUs (AMD EPYC).", "r²SCAN single points of the perfect crystal, in the DFT code (52 atoms): 303 s on 8 vCPUs (AMD EPYC).", "r²SCAN relaxations and single points along a slip, in the DFT code, 30 runs (52 atoms): 154 to 1,239 s each on 16 vCPUs (AMD EPYC, AMD EPYC 9755, Intel Xeon).", "HSE06 single points on r²SCAN's structures, in the DFT code (52 atoms): 1,489 s on 16 vCPUs (AMD EPYC 9755).", "PBEsol search for the perfect crystal's volume, in the DFT code (4 atoms): 12 s on 8 vCPUs (Intel Xeon).", "PBEsol single points on r²SCAN's structures, in the DFT code (52 atoms): 402 s on 16 vCPUs (AMD EPYC 9755).", "LDA search for the perfect crystal's volume, in the DFT code (4 atoms): 10 s on 8 vCPUs (Intel Xeon).", "LDA single points on r²SCAN's structures, in the DFT code (52 atoms): 371 s on 16 vCPUs (AMD EPYC 9755)."]}